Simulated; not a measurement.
{"step": "SiBr2* → SiBr* + Br*", "face": "TiSi(210)", "method": "r²SCAN+rVV10 single points in two plane-wave PAW programs, our DFT code and VASP 6.6.1 (at 600 eV, mostly on its GW or hard potentials, with real-space projectors and from a rough start in RPBE), on a saddle and the minima on its two sides, as rev-vdW-DF2 made them from a learned potential's path. They share the slab of 64 atoms, the k-mesh and the smearing. Both values are without spin, so that they can be compared. rev-vdW-DF2 found no moment at the saddle, though r²SCAN may have a lower, magnetic state. The minima needn't be the lowest states of the reactants and products, and a star marks what is adsorbed. This tests the programs, and says nothing of the functional's own error.", "bonded": {"before": "Br to 1 Ti (×2); Si to 1 Si and 1 Ti", "top": "Br to 1 Ti (×2); Si to 2 Ti", "after": "Br to 1 Ti (×2); Si to 1 Si and 2 Ti"}, "top_above_the_minimum_before_it_eV": {"our DFT code": 0.184, "VASP": 0.179, "difference": "0.005 eV, 2.8% of their mean size"}, "top_above_the_minimum_after_it_eV": {"our DFT code": 0.188, "VASP": 0.195, "difference": "0.007 eV, 3.7% of their mean size"}, "run_times": ["r²SCAN+rVV10 single point on a slab in our DFT code, with a search for lower electronic states, 3 runs (67 atoms): 163 to 193 s each on 16 vCPUs (Intel Xeon)."]}